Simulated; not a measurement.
{"formula": "Ag3BiS3", "space_group": "R3c", "property": "surface energy and band edges", "of": {"face": "(0 1 -1 2)", "terminations": ["Ag, with S at 0.53 Å beneath it as cut", "Ag, with Bi at 0.38 Å beneath it as cut"]}, "method": {"name": "r²SCAN on a slab", "program": "dft"}, "notes": ["The cut breaks 5.0 Ag–S (2.46 Å) bonds per nm², besides 5.0 Ag–Ag (3.12 Å) contacts, for the two new faces together.", "The slab's two sides differ, so its energy and stress are their means, and any pair of numbers is in the order of the terminations.", "The slab is bare and stoichiometric. A learned potential (PET-OMat) chose its cut.", "The values leave out spin–orbit coupling.", "The remaining notes are on the crystal's structure and ground state.", "r²SCAN puts Cu's and Ag's filled d levels too high, so such a compound's gap is typically 0.6 to 1.1 eV too narrow, and can close.", "With spin–orbit coupling a gap in r²SCAN is usually too narrow, so it needn't be nearer the real one than the gap without."], "caution": "Some of these results are doubtful; see the notes after them.", "values": {"mean_surface_energy_J_per_m2": null, "ionisation_energy_eV": null, "electron_affinity_eV": null}, "structure": {"cell": {"a": 11.275, "c": 8.705}, "sites": [["Ag", "18b", 0.0344, 0.3006, 0], ["Bi", "6a", 0, 0, 0.3194], ["S", "18b", 0.2132, 0.4414, 0.3288]], "relaxed_in": "r²SCAN", "starting_structure": "a guess, made by putting other elements into another crystal's structure, and relaxing or resizing it with learned potentials", "slab": {"atoms": 70, "thickness_A": 19.9, "surface_cell": {"a": 7.13, "b": 11.27, "gamma": 90.0}}}, "ground_state": {"method": "r²SCAN", "program": "dft", "energy_above_hull_meV_per_atom": 16, "magnetic_order": "none"}, "notes_on_the_results": {"notes": ["As cut, the slab has an electric field inside, from a polar cut or from charge that passes between its sides, and it wasn't relaxed. Another termination of this face needn't have one. Such a field tilts a slab's levels, and makes its energy depend on its thickness. So its figures are unreliable, and none is given as a value.", "The remaining notes are on the crystal's structure and ground state.", "Another structure of this formula, one built by analogy with a form of Ag₃SbS₃, in space group P2_1/c, lies 11 meV per atom below the crystal."], "on_the_method": {"known_error": "None applies, since it gives no value."}}, "run_times": {"this_property": ["The learned potential PET-OMat, first guess at the structure, which DFT may not use (14 atoms): 13 s on 4 vCPUs (AMD EPYC).", "The learned potential PET-OMat, screening and relaxations of candidate slabs, 5 runs (at most 128 atoms): from 84 s (1 face) to 7.4 min (12 faces) on 16 vCPUs (AMD EPYC), summing to 17 min.", "r²SCAN single point, 24 runs: from 27 s (42 atoms, 9 k-points, cell with vacuum) to 16 min (140 atoms, 28 k-points, cell with vacuum) on 16 vCPUs (Intel Xeon), summing to 84 min.", "r²SCAN single point, 9 runs: from 14 s (14 atoms, 54 k-points) to 60 s (14 atoms, 120 k-points) on 4 vCPUs (Intel Xeon), summing to 4.6 min.", "r²SCAN relaxation in a fixed cell, 5 runs (cell with vacuum): from 30 s (28 atoms, 6 k-points, 8 steps) to 4.8 min (56 atoms, 6 k-points, 12 steps) on 16 vCPUs (Intel Xeon), summing to 9.6 min.", "r²SCAN single point with band energies (42 atoms, 9 k-points, bands at 20 k-points, cell with vacuum): 63 s on 16 vCPUs (Intel Xeon).", "r²SCAN single point with band energies, 2 runs (14 atoms, bands at 1 k-point): 11 s (3×3×3 k-mesh) and 17 s (54 k-points) on 4 vCPUs (Intel Xeon).", "HSE06 single point with band energies (14 atoms, 54 k-points, bands at 3 k-points): 90 s on 16 vCPUs (Intel Xeon).", "HSE06 single point (28 atoms, 4 k-points, cell with vacuum): 65 s on 16 vCPUs (Intel Xeon).", "Together these used 31 vCPU-hours.", "These runs were for 8 cuts of its faces together."]}}